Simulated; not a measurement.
{"formula": "Rb4BaSi3O9", "space_group": "Ama2", "property": "orbital make-up of the electronic states", "method": {"name": "r²SCAN, with Löwdin's projections of the states", "program": "our DFT code", "known_error": "In our tests on 61 crystals, our DFT code and VASP agreed within 0.05 eV on a centre and 1 point on a share nine times in ten, but another choice of orbitals often changes a share by 10 to 60% of itself, and typically moves a centre by 0.1 eV, or by 0.3 for an early metal's d and 0.7 for a metal's p."}, "notes": ["Our DFT code projects the states on free atoms' orbitals, made orthogonal by Löwdin's method, and our own script averages over energy, so counts and shares are approximate.", "A shell's centre is the mean energy of the middle 80% of its filled states, over all its element's atoms, and its marks are the means around their 10% and 90% points. Its count includes its share of the bonds, so a formally empty shell has one too.", "What a shell has below the lowest energy that is counted, as in the 2s bands of N, O and F, is left out, so its count can be short.", "Energies are from the valence-band top, and states are counted down to −12 eV, or −17 for Rb 4p and Ba 5p. A shell may have gaps between its marks, so its centre is a mean and needn't be a level. Weight in a distant band can pull a mark far out, and the centre too.", "The shares of the highest filled and the lowest empty state are means over any states that are degenerate with them. Those within 0.3 eV can differ, since a flatter band nearby can outweigh that state.", "The empty d shell of Ba is projected on for the shares, and not for the counts.", "The d shell of Ba is wide enough to take in part of the neighbours' states, so its weight in the filled states can be too high.", "These states are calculated without spin–orbit coupling, which would split Ba 5p and Rb 4p.", "The remaining notes are on the crystal's structure and ground state.", "The gap in r²SCAN is typically 20 to 30% too narrow, by our tests."], "caution": "Some of these results are doubtful; see the notes after them.", "structure": {"cell": {"a": 11.393, "b": 8.211, "c": 12.371}, "sites": [["Rb", "4a", 0, 0, 0], ["Rb", "4a", 0, 0, 0.459], ["Rb", "4b", 0.25, 0.0535, 0.6622], ["Rb", "4b", 0.25, 0.2293, 0.9504], ["Ba", "4b", 0.25, 0.4986, 0.7125], ["Si", "4b", 0.25, 0.272, 0.4111], ["Si", "8c", 0.0325, 0.307, 0.2381], ["O", "4a", 0, 0, 0.709], ["O", "4b", 0.25, 0.0783, 0.4295], ["O", "4b", 0.25, 0.3828, 0.5175], ["O", "8c", 0.0829, 0.2829, 0.7821], ["O", "8c", 0.0966, 0.232, 0.1339], ["O", "8c", 0.1331, 0.3215, 0.3369]], "relaxed_in": "r²SCAN", "starting_structure": "a guess, made by putting other elements into another crystal's structure, and relaxing or resizing it with learned potentials"}, "values": {"filled_shells": {"Rb 4p": {"electrons_per_atom": 6.0, "centre_eV": -9.21, "lower_mark_eV": -9.6, "upper_mark_eV": -8.9}, "Ba 5p": {"electrons_per_atom": 5.9, "centre_eV": -10.44, "lower_mark_eV": -10.5, "upper_mark_eV": -9.1}, "Si 3p": {"electrons_per_atom": 1.0, "centre_eV": -3.92, "lower_mark_eV": -7.8, "upper_mark_eV": -1.2}, "O 2p": {"electrons_per_atom": 5.3, "centre_eV": -1.96, "lower_mark_eV": -5.5, "upper_mark_eV": -0.3}}, "shares_within_0.3_eV_of_the_valence_band_top_percent": {"O 2p": 96, "Ba 5d": 1, "Si 3p": 1, "the rest": 3}, "shares_within_0.3_eV_of_the_conduction_band_bottom_percent": {"Ba 5d": 6, "O 2p": 3, "the rest": 91}, "shares_of_the_highest_filled_state_percent": {"O 2p": 97, "the rest": 2}, "shares_of_the_lowest_empty_state_percent": {"Ba 5d": 5, "O 2p": 1, "the rest": 93}}, "ground_state": {"method": "r²SCAN", "program": "our DFT code", "energy_above_hull_meV_per_atom": 0, "magnetic_order": "none"}, "notes_on_the_results": {"notes": ["The highest energy at which Rb 4p holds most of the states is −8.68 eV, and the next band begins 0.35 eV above that. The highest energy at which Ba 5p holds most of the states is −10.33 eV, and the next band begins 0.40 eV above that.", "The rest of the states lies in shells that aren't named, such as most elements' outer s, or in no orbital, as between the atoms. At the conduction-band bottom it is so large that the named shells are a poor description. Most metals' empty p shells aren't projected on, so their neighbours' counts and shares take in part of that weight."]}, "run_times": {"this_property": ["Our DFT code, r²SCAN single point with density of states, 2 runs (34 atoms, 48 k-points, 320-point k-mesh for the density of states): 64 s to 3.7 min each on 16 vCPUs.", "Of these, the runs added for the analysis of the shells (methods run: r²SCAN) used 17 vCPU-minutes.", "Of these, the runs added for the analysis of the band edges (methods run: r²SCAN) used 60 vCPU-minutes.", "A calculation may also rest on runs that weren't added for it."]}}